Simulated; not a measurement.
{"material": "Pm-3m YZn(100) on Pnma SrSnO₃(010)", "family": "metals on semiconductors and insulators", "design": {"substrate": "SrSnO3", "film": "YZn", "fit": 1}, "method": "One abrupt interface between two stoichiometric slabs in vacuum, at 0 K, with the film strained to the substrate. Indices are on the axes of each space group's standard setting. Each crystal was relaxed beforehand in r²SCAN+rVV10 in VASP. The learned potential PET-MAD ranked its faces and endings, and with D3 chose the arrangement, and but for magnetic metals and some other magnets set the film's thinning and inner displacements and each slab's far face, which DFT holds as they are. r²SCAN+rVV10 in our DFT code (PAW, 480 eV, dipole correction) relaxed up to 6 Å on each side of the interface, and the same atoms of each slab alone, for up to three pairs of endings. The values are those of the pair with the highest work of separation less the cost of its two cuts, which is the potential's less what the bare slabs gain in DFT. Band edges are those of the unstrained bulk crystals in HSE06, plus any spin–orbit shift from r²SCAN in VASP, lined up by the atoms' potentials in each slab's middle, and followed to the interface along any field there.", "check_against_measurements": {"summary": "The barriers were compared with published measurements on 249 pairs, whatever face was measured and with a pair's two barriers related by its measured gap, and were 0.45 eV off for electrons and 0.53 for holes (root mean square), with the largest misses on wide gaps. Their differences between two substrates under one metal beat predicting none, though for electrons only narrowly without the gaps of over 5 eV, but those between two metals on one substrate didn't: they were 0.44 eV off against 0.38, though 70% of those measured at 0.2 eV or more had the right sign. The works were compared with those of 62 pairs, mostly from liquid drops on ceramics or glass and then raised by 28% (the median by which the solid metals' calculated surface energies exceed their liquids' measured surface tensions), and were 0.76 J/m² too high on average, most of all on nitrides, SiC and diamond, and their differences were worse than predicting none (1.04 against 0.54 J/m²). The dipole is unchecked. Where two metals' barriers were calculated to differ by 0.65 eV or more, the measured difference was typically a third of that, so a ranking of metals is the calculation's, and may not hold in real contacts. The 25 electron barriers that were calculated at 0.6 eV or less, with 1.5 eV or more for holes, were 0.5 eV too low on average. About a fifth of the library was added after this comparison: most of its magnets, ordered alloys and semimetals, every crystal of over 24 atoms, and those with Pr, Nd or a noble gas. Eleven electron barriers with those metals, seven of them Cr's, were then 0.77 eV off, or 0.43 without Cr on BN, which was 2.2 eV too low. Three more were stopped unfinished.", "properties": {"electron barrier": {"bar": "missed, with an error in a change of substrate of 0.63 eV, against a bar of 0.40 and 1.31 for predicting no change", "least_change_taken_as_resolved": "0.65 eV"}, "hole barrier": {"bar": "missed, with an error in a change of substrate of 0.80 eV, against a bar of 0.40 and 1.71 for predicting no change", "least_change_taken_as_resolved": "0.8 eV"}}, "failed": {"a barrier's change between two metals on one substrate": "an error of 0.44 eV, against a bar of 0.40 and 0.38 for predicting no change", "work of separation": "an error in a change of 1.04 J/m², against a bar of 0.45 and 0.54 for predicting no change"}}, "known_limit": "Against measurements of liquid metals on crystals with a gap, this method's works of separation did worse than predicting no change. They are those of ideal, clean faces, and can be many times the measured ones, above all on diamond, SiC and nitrides.", "warnings": ["Nothing tests how far the two crystals would react in time, or whether this interface could be grown. Other faces, endings or oxygen contents can give very different values."], "caution": "Some of these results are doubtful; see the notes after them.", "substrate": {"formula": "SrSnO3", "space_group": "Pnma", "lattice_lengths_A": [5.719, 8.081, 5.718], "face": "(010)", "cells_in_the_ending": 1, "outer_planes_before_relaxing": "Sn₂O₂, O₂ at 0.6 Å, Sr₂O₂ at 2.3 Å", "on_the_relaxed_bare_face": "each element's outermost atom lies at a depth of 0.0 Å for O, 0.3 Å for Sn and 2.2 Å for Sr", "hse06_gap_eV": 3.57, "r2scan_rvv10_gap_without_spin_orbit_coupling_eV": 2.65, "spin_orbit_coupling_included": true, "bare_ionisation_energy_eV": 7.12, "bare_electron_affinity_eV": 3.55}, "film": {"formula": "YZn", "space_group": "Pm-3m", "lattice_lengths_A": [3.553, 3.553, 3.553], "face": "(100)", "cells_in_the_ending": 1, "outer_planes_before_relaxing": "Y, Zn at 1.8 Å", "on_the_relaxed_bare_face": "each element's outermost atom lies at a depth of 0.0 Å for Y and 1.5 Å for Zn", "note": "The lattice lengths are the unstrained crystal's, and the bare levels the strained film's.", "bare_work_function_eV": 3.12}, "fit": "5 cells of YZn(100) on 2 of SrSnO₃(010), with [02-1] along [101], in 65.4 Å² and 140 atoms; the film is strained by +1.8% and +1.8% in the plane and −1.6% along its normal", "values": {"electron_barrier_eV": -0.23, "hole_barrier_eV": 3.81, "work_of_separation_J_per_m2": 3.99, "shortest_distance_across_A": 2.1, "interface_dipole_eV": -0.19}, "standard_errors": {"electron_barrier_eV": 0.23, "hole_barrier_eV": 0.23, "interface_dipole_eV": 0.23}, "definitions": {"electron_barrier_eV": "The substrate's conduction edge less the Fermi level.", "hole_barrier_eV": "The Fermi level less the substrate's valence edge.", "work_of_separation_J_per_m2": "The energy to part the interface into two relaxed slabs, with the film still strained.", "shortest_distance_across_A": "The shortest distance between an atom of the substrate and one of the film.", "interface_dipole_eV": "How far joining raises the film's levels against the substrate's, from where a common vacuum level puts them.", "standard_errors": "Rough allowances for tied endings, a field in a slab, charge in r²SCAN's bands or a semimetal's gap on the k-mesh. They aren't statistical, and leave out the method's own error."}, "search": ["the learned potential PET-MAD, with D3's dispersion, relaxed 32 placings of 4 pairs of endings, and has a work of separation of 4.12 J/m² for this one", "SrSnO₃ ends, before relaxing and in one cell of its face, in Sn₂O₂, O₂ at 0.6 Å, Sr₂O₂ at 2.3 Å", "YZn ends, before relaxing and in one cell of its face, in Y, Zn at 1.8 Å"], "other_endings": [], "bonding": "shortest distance across 2.10 Å (Zn–O, the film's atom first); contacts within 1.17 times their covalent radii and 0.7 Å of both atoms' shortest: Zn–O 3.1 per nm² at 2.10–2.13 Å, Y–O 15.3 per nm² at 2.18–2.33 Å", "structure": {"cell_A": [[5.718, 5.719, 0.0], [-5.718, 5.719, 0.0], [0.0, 0.0, 46.08]], "symbols": "Sr Sr O O O O Sn Sn O O Sr Sr O O O O Sn Sn O O Sr Sr O O O O Sn Sn O O Sr Sr O O O O Sn Sn O O Sr Sr O O O O Sn Sn O O Sr Sr O O O O Sn Sn O O Sr Sr O O O O Sn Sn O O Sr Sr O O O O Sn Sn O O Sr Sr O O O O Sn Sn O O Sr Sr O O O O Sn Sn O O Zn Y Zn Y Zn Y Zn Y Zn Y Zn Y Zn Y Zn Y Zn Y Zn Y Zn Y Zn Y Zn Y Zn Y Zn Y Zn Y Zn Y Zn Y Zn Y Zn Y", "substrate_atoms": 100, "positions_from_the_learned_potential_A": [[2.77, 5.52, 6.8], [0.09, 8.39, 6.8], [2.56, 2.95, 6.62], [-5.42, 5.81, 6.62], [-1.68, 6.89, 8.42], [-1.18, 9.75, 8.42], [-2.85, 8.56, 8.64], [-0.01, 11.42, 8.64], [1.67, 4.52, 8.92], [1.19, 1.66, 8.92], [-2.88, 5.88, 10.69], [0.02, 3.02, 10.69], [-2.49, 8.5, 10.67], [5.35, 5.64, 10.67], [1.24, 1.62, 12.41], [1.62, 4.47, 12.41], [0.0, 0.0, 12.69], [2.86, 2.86, 12.69], [-1.24, 9.82, 12.97], [-1.62, 6.96, 12.97], [2.89, 5.57, 14.71], [-0.03, 8.43, 14.71], [2.48, 2.93, 14.71], [-5.34, 5.79, 14.71], [-1.62, 6.96, 16.45], [-1.24, 9.82, 16.45], [2.86, 2.86, 16.73], [0.0, 0.0, 16.73], [1.62, 4.47, 17.01], [1.24, 1.62, 17.01], [-2.89, 5.87, 18.75], [0.03, 3.01, 18.75], [-2.48, 8.51, 18.75], [5.34, 5.65, 18.75], [1.3, 1.58, 20.58], [1.54, 4.41, 20.64], [-0.0, 0.0, 20.75], [-2.84, 8.58, 20.77], [-1.32, 9.92, 21.04], [-1.56, 7.04, 21.03], [2.77, 5.58, 22.63], [-0.08, 8.56, 22.68], [2.69, 2.88, 22.95], [-5.26, 5.63, 22.85], [-2.16, 6.56, 25.0], [-0.8, 9.17, 24.95], [-2.83, 8.59, 25.08], [-0.13, 0.21, 24.79], [2.21, 4.87, 25.08], [0.88, 2.14, 25.17], [-2.94, 5.52, 6.8], [0.09, 2.67, 6.8], [2.56, 8.66, 6.62], [0.3, 5.81, 6.62], [4.04, 6.89, 8.42], [-1.18, 4.03, 8.42], [2.87, 8.56, 8.64], [-0.01, 5.71, 8.64], [-4.04, 4.52, 8.92], [1.19, 7.38, 8.92], [2.84, 5.88, 10.69], [0.02, 8.74, 10.69], [-2.49, 2.78, 10.67], [-0.37, 5.64, 10.67], [1.24, 7.33, 12.41], [-4.1, 4.47, 12.41], [0.0, 5.72, 12.69], [2.86, 8.58, 12.69], [-1.24, 4.1, 12.97], [4.1, 6.96, 12.97], [-2.83, 5.57, 14.71], [-0.03, 2.71, 14.71], [2.48, 8.65, 14.71], [0.38, 5.79, 14.71], [4.1, 6.96, 16.45], [-1.24, 4.1, 16.45], [2.86, 8.58, 16.73], [0.0, 5.72, 16.73], [-4.1, 4.47, 17.01], [1.24, 7.33, 17.01], [2.83, 5.87, 18.75], [0.03, 8.73, 18.75], [-2.48, 2.79, 18.75], [-0.38, 5.65, 18.75], [1.31, 7.27, 20.49], [-4.15, 4.44, 20.48], [-0.02, 5.75, 20.75], [-2.86, 2.87, 20.76], [-1.29, 4.18, 21.06], [4.17, 7.03, 21.04], [-2.8, 5.64, 22.67], [0.11, 2.71, 22.62], [2.32, 8.71, 22.79], [0.32, 6.04, 22.86], [4.13, 7.01, 23.98], [-1.24, 4.12, 24.03], [-2.65, 2.83, 24.69], [-0.14, 5.58, 24.79], [-3.78, 4.99, 27.26], [1.08, 7.65, 27.26], [-0.47, 4.05, 39.46], [-1.62, 6.34, 37.91], [-0.47, 4.06, 36.13], [-1.62, 6.34, 34.41], [-0.47, 4.06, 32.66], [-1.66, 6.31, 30.87], [-0.3, 4.22, 29.0], [-1.93, 6.23, 27.19], [-2.76, 8.63, 39.46], [1.81, 5.2, 37.91], [-2.76, 8.63, 36.13], [1.81, 5.2, 34.41], [-2.76, 8.63, 32.66], [1.86, 5.2, 30.84], [-2.62, 8.73, 28.9], [1.83, 5.51, 27.11], [4.1, 6.34, 39.46], [-2.76, 2.91, 37.91], [4.1, 6.35, 36.13], [-2.76, 2.91, 34.41], [4.1, 6.34, 32.66], [-2.75, 2.89, 31.04], [4.24, 6.14, 29.0], [-2.78, 2.99, 27.81], [-3.9, 5.2, 39.46], [0.67, 1.76, 37.91], [-3.9, 5.2, 36.13], [0.67, 1.77, 34.41], [-3.91, 5.2, 32.66], [0.65, 1.84, 30.87], [-4.06, 5.24, 29.38], [0.7, 1.76, 27.32], [0.67, 7.48, 39.46], [-0.48, 9.77, 37.91], [0.67, 7.49, 36.13], [-0.47, 9.78, 34.41], [0.67, 7.49, 32.66], [-0.5, 9.74, 30.9], [0.49, 7.44, 29.29], [-0.09, 9.55, 26.98]], "relaxed_positions_A": [[2.77, 5.52, 6.8], [0.09, 8.39, 6.8], [2.56, 2.95, 6.62], [-5.42, 5.81, 6.62], [-1.68, 6.89, 8.42], [-1.18, 9.75, 8.42], [-2.85, 8.56, 8.64], [-0.01, 11.42, 8.64], [1.67, 4.52, 8.92], [1.19, 1.66, 8.92], [-2.88, 5.88, 10.69], [0.02, 3.02, 10.69], [-2.49, 8.5, 10.67], [5.35, 5.64, 10.67], [1.24, 1.62, 12.41], [1.62, 4.47, 12.41], [0.0, 0.0, 12.69], [2.86, 2.86, 12.69], [-1.24, 9.82, 12.97], [-1.62, 6.96, 12.97], [2.89, 5.57, 14.71], [-0.03, 8.43, 14.71], [2.48, 2.93, 14.71], [-5.34, 5.79, 14.71], [-1.62, 6.96, 16.45], [-1.24, 9.82, 16.45], [2.86, 2.86, 16.73], [0.0, 0.0, 16.73], [1.62, 4.47, 17.01], [1.24, 1.62, 17.01], [-2.89, 5.87, 18.75], [0.03, 3.01, 18.75], [-2.48, 8.51, 18.75], [5.34, 5.65, 18.75], [1.28, 1.6, 20.52], [1.59, 4.44, 20.58], [0.01, -0.0, 20.76], [-2.84, 8.58, 20.79], [-1.27, 9.86, 21.02], [-1.6, 6.99, 20.99], [2.79, 5.55, 22.69], [-0.06, 8.55, 22.74], [2.66, 2.88, 22.9], [-5.24, 5.64, 22.8], [-2.28, 6.55, 24.97], [-0.91, 9.21, 24.94], [-2.88, 8.57, 25.1], [0.0, 0.2, 24.82], [2.06, 4.81, 25.04], [0.84, 2.17, 25.15], [-2.94, 5.52, 6.8], [0.09, 2.67, 6.8], [2.56, 8.66, 6.62], [0.3, 5.81, 6.62], [4.04, 6.89, 8.42], [-1.18, 4.03, 8.42], [2.87, 8.56, 8.64], [-0.01, 5.71, 8.64], [-4.04, 4.52, 8.92], [1.19, 7.38, 8.92], [2.84, 5.88, 10.69], [0.02, 8.74, 10.69], [-2.49, 2.78, 10.67], [-0.37, 5.64, 10.67], [1.24, 7.33, 12.41], [-4.1, 4.47, 12.41], [0.0, 5.72, 12.69], [2.86, 8.58, 12.69], [-1.24, 4.1, 12.97], [4.1, 6.96, 12.97], [-2.83, 5.57, 14.71], [-0.03, 2.71, 14.71], [2.48, 8.65, 14.71], [0.38, 5.79, 14.71], [4.1, 6.96, 16.45], [-1.24, 4.1, 16.45], [2.86, 8.58, 16.73], [0.0, 5.72, 16.73], [-4.1, 4.47, 17.01], [1.24, 7.33, 17.01], [2.83, 5.87, 18.75], [0.03, 8.73, 18.75], [-2.48, 2.79, 18.75], [-0.38, 5.65, 18.75], [1.28, 7.29, 20.44], [-4.12, 4.45, 20.44], [-0.01, 5.74, 20.76], [-2.86, 2.86, 20.78], [-1.25, 4.13, 21.02], [4.14, 6.98, 21.02], [-2.77, 5.59, 22.7], [0.1, 2.68, 22.65], [2.37, 8.67, 22.78], [0.31, 6.02, 22.82], [4.19, 6.94, 24.02], [-1.22, 4.12, 24.05], [-2.58, 2.78, 24.74], [-0.11, 5.6, 24.82], [-3.76, 4.82, 27.26], [1.06, 7.64, 27.29], [-0.51, 4.07, 39.46], [-1.66, 6.36, 37.92], [-0.51, 4.08, 36.14], [-1.66, 6.37, 34.42], [-0.52, 4.08, 32.67], [-1.75, 6.35, 30.88], [-0.36, 4.35, 29.01], [-2.06, 6.18, 27.17], [-2.8, 8.65, 39.46], [1.77, 5.22, 37.92], [-2.8, 8.66, 36.14], [1.77, 5.22, 34.42], [-2.8, 8.65, 32.67], [1.85, 5.23, 30.87], [-2.6, 8.79, 28.92], [1.85, 5.53, 27.13], [4.06, 6.36, 39.46], [-2.8, 2.93, 37.92], [4.06, 6.37, 36.14], [-2.8, 2.94, 34.42], [4.06, 6.37, 32.67], [-2.79, 2.92, 31.08], [4.28, 6.06, 28.91], [-2.82, 2.93, 27.9], [-3.95, 5.22, 39.46], [0.63, 1.79, 37.92], [-3.94, 5.22, 36.14], [0.63, 1.79, 34.42], [-3.95, 5.22, 32.67], [0.61, 1.89, 30.86], [-4.19, 5.34, 29.28], [0.55, 2.05, 27.34], [0.63, 7.51, 39.46], [-0.52, 9.79, 37.92], [0.63, 7.51, 36.14], [-0.52, 9.8, 34.42], [0.63, 7.51, 32.67], [-0.51, 9.74, 30.92], [0.37, 7.36, 29.25], [-0.11, 9.52, 26.97]], "largest_force_eV_per_A": 0.037}, "notes_on_the_results": {"warnings": ["The Fermi level has reached r²SCAN's own conduction band, whose carriers hold it back, so the barriers are less sure. The edges are read just behind the relaxed atoms.", "A negative barrier's size isn't reliable, since the edges were corrected after the charge had settled, and the k-mesh misses the band's extremum. It means that there is little or no barrier, and that the other is about the gap.", "The joined cell has rearranged, moving an atom of O in SrSnO₃ by 2.2 Å, and another search could end elsewhere.", "The crystals have begun to react or mix, and the values include that. These atoms have lost at least half of their shortest bonds to their own crystal, and are bonded to the other: 2 O of SrSnO₃ (from Sn to Zn)."]}, "run_times": ["structure search with the learned potential PET-MAD and D3 (140 atoms): 593 s on 16 vCPUs (AMD EPYC).", "r²SCAN+rVV10 potentials and edges of a bulk crystal in our DFT code (20 atoms): 15 s on 16 vCPUs (AMD EPYC).", "HSE06 band edges of a bulk crystal in our DFT code (20 atoms): 12 s on 60 vCPUs (AMD EPYC).", "r²SCAN+rVV10 relaxation of a slab in our DFT code, 3 runs (40 to 140 atoms): 38 to 192 s each on 16 vCPUs (AMD EPYC).", "r²SCAN+rVV10 single point of a slab in our DFT code, 3 runs (40 to 140 atoms): 26 to 214 s each on 16 vCPUs (AMD EPYC, Intel Xeon)."]}